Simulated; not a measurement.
{"film": "amorphous In–Si oxide (In:Si = 14:1)", "defect": "an oxygen vacancy", "series": "Oxygen vacancies in amorphous In–Si oxide (In:Si = 14:1), from site to site", "method": "Plane-wave PAW DFT in our DFT code, at the one k-point (¼, ¼, ¼) and at the film's own fixed lattice. r²SCAN found the structures, with the middle of a smooth cutoff at 330 eV in the searches and then at 540 eV. HSE06, DD-PBE0 and HISS are single points at those structures, at 510 eV. DD-PBE0 has 1/ε∞ = 0.252 of exact exchange, by the film's calculated ε∞, and HISS is a double range-separated hybrid. An even number of electrons was relaxed without spin, and then tested for a lower magnetic state in r²SCAN, but in the hybrids only at saddles with a narrow gap. \"HSE06, relaxed\" is no single point, but has each structure converged again in HSE06. At each charge DFT relaxed starting structures about the site, and for a full shell that stayed there a learned potential proposed more. The lowest form at the site was taken, which needn't be the lowest in the cell. Where hops were searched, it then settled, step by step, into any lower minimum that it reaches with its electrons kept, either over less than 0.2 eV or, if that minimum is no hop away, by a way no higher than its lowest hop. Values are for the settled form unless they say otherwise. A vacancy lies at that O site of the perfect film which is left over when all O are matched to those by the least movement, so it can move while trapped electrons stay on some of the same metals. An ionised one often settles at another site, and its main level then includes that move. Annealing, which wasn't done, would let an ionised one find lower sites and the glass close up further about it, and so raise its levels. Where no other start held two electrons, some moved metals or an O by 1 to 3 Å to make room for them, and how fast such a form arises is unknown. A hop moves an O or H by over 1.5 Å to another site, or changes what an H is bonded to. It keeps any trapped electrons at every minimum and saddle on its way, and in r²SCAN has a barrier back of at least 0.15 eV. Its barrier is r²SCAN's highest saddle over the start, with no zero-point energy or correction for images. Where it has several, those within 0.1 eV of that one were tested too, and some lower ones, as where its prefactor is large. Its rate adds the waiting time over any of them that lengthens the wait by a quarter or more in some method. An untested one may still be the slowest. A rate is along that one way, and counts no time in any minimum but the start. A hop's end may fall further. A single hop may be undone, so these aren't the activation energies of diffusion. Climbing-image nudged elastic bands (NEBs) ran towards the likeliest neighbouring minima. A saddle was sought at each hump, and any that converged was relaxed down both sides, until saddles, or NEBs with no hump, joined the two ends, or a few rounds had run. The lowest hops found are given, with each sort of end in turn. Rates are from harmonic transition-state theory with quantum modes and no thermal expansion, times Skodje and Truhlar's tunnelling factor for a parabolic barrier. A prefactor is one saddle's rate divided by exp(−barrier/kT), so it includes the zero-point energy, which the barrier leaves out. Every method's rate has r²SCAN's prefactor, in which any other mode within 15 cm⁻¹ of zero counts as 15. The modes are the whole cell's, at the lower cutoff. Structures and charges are r²SCAN's. A metal counts as bonded to O and to H within 2.65 and 2.45 Å for In and 2.15 and 1.95 Å for Si. A bond to O is broken or made if it passes that by 0.15 Å on both sides. Coordinates are in Å from the O, the vacant site, the H or the middle of two H.", "film's_making": "The film is modelled by 6 cubic and periodic cells of 152 atoms, with no surface and no hydrogen of their own. They're fully oxidised (In at +3, Si at +4), so no cation dopes them, and they have no carriers. A learned potential cooled each from a melt, at 30 K/ps from 1,900 to 700 K, at no pressure. Its cations began mixed at random, and cells so small can't show whether they would separate. 1 more of this film's cells was dropped for beginning to crystallise. r²SCAN relaxed the cells to zero pressure, though a cube keeps a shear stress, mostly of 1 to 2 GPa, and aged them: it put a vacancy (neutral, and +2) or a proton at each O, or a hydride beside each metal atom, relaxed, undid that and relaxed again, and kept forms that were over 0.04 eV lower with no O–O or metal–metal bond. A wider search can still find lower ones. A sputtered or ALD film isn't made so, and its structure may differ.", "known_errors": "A random sample of defects was repeated, across some tens of amorphous oxides of In or Sn with various other cations. At the same structures, 55 r²SCAN barriers differed in VASP by 0.04 eV (root mean square; 5% of their mean). Against the RPA at the same structures, 227 barriers differed by 14% of their mean in r²SCAN, 8% in HSE06, 7% in DD-PBE0 and 18% in HISS (root mean squares). On average r²SCAN's were 7% lower, and HISS's 7% higher. The following tests are of the same methods in amorphous In–Ga–Zn oxides, and not in this film. At 34 sites r²SCAN's search was repeated with twice the effort and another seed. Of their 50 lowest barriers, 37 stayed within 0.05 eV. The rest moved by a median of 24%, and three several-fold, mostly as the defect began in another form. At the full cutoff and with opposite finite differences, 12 hops' r²SCAN prefactors moved by 0.08 of a decade (root mean square; 20%), but the harmonic approximation itself wasn't tested. Converged again in cells eight times as large, in r²SCAN at the lower cutoff, 61 barriers moved by 0.10 eV (root mean square; 12% of their mean), and most where the defect rearranges the film widely. Nine more had saddles whose filled level lay over r²SCAN's conduction edge or within 0.3 eV of it, and at least four of those ionised. Even with their electrons kept at the defect, the nine fell by 25% on average (17% in HSE06 at those structures), and two by over 75%. ", "lab_check": "Nothing that this method gives for defects in this film has been checked against measurements. Against six measured amorphous oxides with Sn or Mg, HSE06's gaps were on average 31% too narrow, and HISS's and DD-PBE0's 12 and 15% off (root mean squares). What follows is of the same method in oxides of In, Ga and Zn alone. We found no measured barrier or rate that is known to be this defect's, so these values are unchecked. Models of films' anneals and transistors' drift that were built on like calculations have missed their tests against measurements.", "cell": {"atoms": "In56 Si4 O92", "side_Å": 12.67, "film's_density_g/cm³": 6.66}, "site": "cell 5, site 89 (In3), an O that was chosen at random, apart from its cell's others", "charges": [{"charge": "+2", "start": {"vacant_O_site_in_the_perfect_film,_which_isn't_the_chosen_one": {"its_metals_(and_how_many_O_each_has)": "In at 2.10 Å (5 O), In at 2.11 Å (5 O), In at 2.20 Å (6 O), In at 2.45 Å (6 O)", "Bader_charge_e": -1.26, "electron's_potential_energy_over_the_mean_at_O_eV": 0.06}}, "search": "19 relaxations at neighbouring places, 54 NEBs and 71 saddles", "hops": [{"hop": "the vacancy moves", "saddles_on_the_way": 4, "at_the_highest": "a rearrangement on the way", "film's_change": {"furthest_move": "O by 2.20 Å", "move_over_0.5_Å": "9 O and 6 In", "bonds_broken": "9 In–O", "bonds_made": "10 In–O"}, "saddle": {"its_unstable_mode_moves_most": "O", "moving_O's_metals": "In at 1.98 Å (5 O), In at 1.99 Å (5 O)", "atoms_within_3.5_Å_of_the_moving_O_xyz": "O 0.00 0.00 0.00; In 1.04 0.73 1.52; In -1.40 -1.30 -0.58; O -2.07 0.23 -2.09; O 1.06 0.75 -2.81; O -2.79 -1.01 1.07; In -2.04 2.15 -1.31; O 2.22 -1.10 2.24; O -0.33 3.19 -1.04; O 2.81 1.79 0.81; O -0.39 -3.32 -0.89", "imaginary_wavenumber_cm⁻¹": 79}, "end": {"metals_about_the_emptied_site": "In3"}, "end_over_the_start_eV": {"r²SCAN": 0.44, "HSE06": 0.47, "DD-PBE0": 0.47, "HISS": 0.43, "HSE06, relaxed": 0.5}, "barrier_eV": {"r²SCAN": 0.73, "HSE06": 0.77, "DD-PBE0": 0.77, "HISS": 0.85, "HSE06, relaxed": 0.79}, "barrier's_range_across_methods": {"eV": 0.11, "percent_of_their_mean": 15}, "zero-point_change_eV": -0.02, "other_saddles_that_slow_it": [{"over_r²SCAN's_highest_eV": {"r²SCAN": -0.02, "HSE06": 0.05, "DD-PBE0": 0.04, "HISS": 0.04}, "imaginary_wavenumber_cm⁻¹": 98, "zero-point_change_eV": -0.01, "prefactor_THz": {"100 °C": 1.5, "250 °C": 1.5, "400 °C": 1.5}}, {"over_r²SCAN's_highest_eV": {"r²SCAN": -0.05, "HSE06": 0.02, "DD-PBE0": 0.01, "HISS": 0.02}, "imaginary_wavenumber_cm⁻¹": 75, "zero-point_change_eV": -0.02, "prefactor_THz": {"100 °C": 1.8, "250 °C": 1.6, "400 °C": 1.6}}], "rates": {"100 °C": {"prefactor_THz": 3.2, "log10_of_the_rate_per_second": {"r²SCAN": 2.2, "HSE06": 0.9, "DD-PBE0": 1.0, "HISS": 0.0, "HSE06, relaxed": 0.6}, "range_in_decades": 2.2}, "250 °C": {"prefactor_THz": 2.9, "log10_of_the_rate_per_second": {"r²SCAN": 4.9, "HSE06": 4.1, "DD-PBE0": 4.1, "HISS": 3.3, "HSE06, relaxed": 3.8}, "range_in_decades": 1.6}, "400 °C": {"prefactor_THz": 2.8, "log10_of_the_rate_per_second": {"r²SCAN": 6.5, "HSE06": 5.8, "DD-PBE0": 5.8, "HISS": 5.2, "HSE06, relaxed": 5.6}, "range_in_decades": 1.2}}, "notes": ["Its rates count the other saddles given too, while the barrier and the prefactor beside them are those of r²SCAN's highest alone. A height over it is from single points at both saddles, as the search left them, with spin tested only at a narrow gap. Relaxed HSE06 takes HSE06's."]}, {"hop": "the vacancy moves", "saddles_on_the_way": 2, "at_the_highest": "a rearrangement on the way", "film's_change": {"furthest_move": "O by 1.94 Å", "move_over_0.5_Å": "4 O and 4 In", "bonds_broken": "6 In–O", "bonds_made": "8 In–O"}, "saddle": {"its_unstable_mode_moves_most": "O", "moving_O's_metals": "In at 1.96 Å (4 O), In at 2.02 Å (5 O)", "atoms_within_3.5_Å_of_the_moving_O_xyz": "O 0.00 0.00 0.00; In 1.55 1.09 -0.49; In -0.90 -1.52 -0.98; O -2.33 -1.37 0.67; O -1.38 0.03 -2.51; In -1.40 1.96 -1.71; O 0.43 2.79 -1.30; O 1.06 2.63 1.65; O 1.75 0.59 -2.77", "imaginary_wavenumber_cm⁻¹": 101}, "end": {"metals_about_the_emptied_site": "In3"}, "end_over_the_start_eV": {"r²SCAN": 0.86, "HSE06": 1.02, "DD-PBE0": 1.02, "HISS": 1.19, "HSE06, relaxed": 1.03}, "barrier_eV": {"r²SCAN": 1.13, "HSE06": 1.34, "DD-PBE0": 1.34, "HISS": 1.59, "HSE06, relaxed": 1.35}, "barrier's_range_across_methods": {"eV": 0.46, "percent_of_their_mean": 34}, "zero-point_change_eV": -0.04, "rates": {"100 °C": {"prefactor_THz": 2.8, "log10_of_the_rate_per_second": {"r²SCAN": -2.9, "HSE06": -5.6, "DD-PBE0": -5.6, "HISS": -9.0, "HSE06, relaxed": -5.7}, "range_in_decades": 6.2}, "250 °C": {"prefactor_THz": 2.2, "log10_of_the_rate_per_second": {"r²SCAN": 1.4, "HSE06": -0.6, "DD-PBE0": -0.6, "HISS": -3.0, "HSE06, relaxed": -0.6}, "range_in_decades": 4.4}, "400 °C": {"prefactor_THz": 1.9, "log10_of_the_rate_per_second": {"r²SCAN": 3.8, "HSE06": 2.3, "DD-PBE0": 2.3, "HISS": 0.4, "HSE06, relaxed": 2.2}, "range_in_decades": 3.4}}}, {"hop": "the vacancy moves", "saddles_on_the_way": 1, "film's_change": {"furthest_move": "O by 3.10 Å", "move_over_0.5_Å": "6 O and 4 In", "bonds_broken": "8 In–O", "bonds_made": "9 In–O"}, "saddle": {"its_unstable_mode_moves_most": "O", "moving_O's_metals": "In at 1.97 Å (4 O), In at 2.52 Å (6 O)", "atoms_within_3.5_Å_of_the_moving_O_xyz": "O 0.00 0.00 0.00; In 1.70 0.62 -0.78; In -0.35 1.96 1.55; O -2.26 1.50 0.94; O 1.15 2.62 0.25; O -2.41 -1.47 -0.81; In -1.03 -1.60 -2.37; O 2.75 -1.28 -0.27; O -0.46 -2.71 1.53; In 1.54 -2.80 0.68; O 2.03 -1.53 2.34; In 0.02 -1.32 3.20; In -3.46 0.05 0.30", "imaginary_wavenumber_cm⁻¹": 182}, "end": {"metals_about_the_emptied_site": "In3"}, "end_over_the_start_eV": {"r²SCAN": 1.19, "HSE06": 1.33, "DD-PBE0": 1.33, "HISS": 1.46, "HSE06, relaxed": 1.32}, "barrier_eV": {"r²SCAN": 2.64, "HSE06": 2.99, "DD-PBE0": 3.0, "HISS": 3.45, "HSE06, relaxed": 2.98}, "barrier's_range_across_methods": {"eV": 0.81, "percent_of_their_mean": 27}, "zero-point_change_eV": -0.09, "rates": {"100 °C": {"prefactor_THz": 560.0, "log10_of_the_rate_per_second": {"r²SCAN": -20.9, "HSE06": -25.7, "DD-PBE0": -25.8, "HISS": -31.8, "HSE06, relaxed": -25.5}, "range_in_decades": 10.9}, "250 °C": {"prefactor_THz": 380.0, "log10_of_the_rate_per_second": {"r²SCAN": -10.8, "HSE06": -14.2, "DD-PBE0": -14.3, "HISS": -18.6, "HSE06, relaxed": -14.1}, "range_in_decades": 7.8}, "400 °C": {"prefactor_THz": 320.0, "log10_of_the_rate_per_second": {"r²SCAN": -5.2, "HSE06": -7.9, "DD-PBE0": -8.0, "HISS": -11.3, "HSE06, relaxed": -7.8}, "range_in_decades": 6.0}}}]}, {"charge": "0", "start": {"vacant_O_site_in_the_perfect_film": {"its_metals_(and_how_many_O_each_has)": "In at 2.05 Å (6 O), In at 2.11 Å (6 O), In at 2.14 Å (5 O)", "Bader_charge_e": -1.28, "electron's_potential_energy_over_the_mean_at_O_eV": 0.33}, "trapped_electrons": {"of_the_highest_filled_level": "In with 3 O has 29% (and gains 0.89 e), In with 4 O has 5% (and gains 0.16 e)", "closest_of_those_metals": "In–In at 3.20 Å, against 3.93 in the perfect film"}}, "search": "14 relaxations at neighbouring places, 14 NEBs and 17 saddles", "ionising": "It can give electrons to the conduction band. In r²SCAN the lowest such way found has its top 0.35 eV over the start. That is only an upper bound, and has no rate, since the band lies well over its true edge at this k-point.", "hops": "None with a converged saddle and its electrons trapped all the way was found within about 3.5 eV, which doesn't show that there is none.", "notes": ["The search went on past any minimum in which its electrons stayed on the same two metals, or in the same lone pair of a Sn, Sb or Ge, and counted that as its own site."]}], "note_on_the_runs": "A run of rough relaxations has up to four, with the time of all and the steps of the longest.", "run_times": ["rough r²SCAN relaxations of a search, in our DFT code, 11 runs (151 atoms): 73 to 1,401 s each on 4 vCPUs (AMD EPYC, Intel Xeon).", "rough r²SCAN bands, with their saddles and descents, in our DFT code, 68 runs (151 atoms): 196 to 3,467 s each on 4 vCPUs (AMD EPYC, Intel Xeon).", "r²SCAN saddle search and single point, in our DFT code, 4 runs (151 atoms): 271 to 881 s each on 8 vCPUs (Intel Xeon).", "single points in HSE06, DD-PBE0, HISS, with the search for lower states, in our DFT code, 6 runs (151 atoms): 536 to 1,028 s each on 16 vCPUs (AMD EPYC, Intel Xeon).", "HSE06 saddle search and single point, in our DFT code, 3 runs (151 atoms): 904 to 1,090 s each on 16 vCPUs (Intel Xeon).", "r²SCAN relaxation and single point, in our DFT code, 3 runs (151 atoms): 273 to 505 s each on 8 vCPUs (Intel Xeon).", "HSE06 relaxation and single point, in our DFT code, 3 runs (151 atoms): 275 to 428 s each on 16 vCPUs (AMD EPYC, Intel Xeon).", "the whole cell's rough r²SCAN force constants, by finite differences, in our DFT code, 6 runs (151 atoms): 135 to 164 s each on one H100.", "single points in r²SCAN, HSE06, DD-PBE0, HISS, with the search for lower states, in our DFT code, 3 runs (151 atoms): 37 to 67 s each on one H100."]}